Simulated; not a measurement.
{"formula": "Ba4Ta2WO12", "space_group": "R3m", "property": "Raman spectrum", "method": {"name": "harmonic modes at Γ, from force constants, Born charges and Raman tensors by perturbation theory in r²SCAN, with Placzek's formula for a powder's areas at 532 nm and 300 K, off resonance", "program": "The DFT code, with our own scripts for the modes, their symmetries and their areas", "known_error": "In our tests on 40 insulators, half of 110 measured Raman lines were met within 1.4%, and nine in ten within 7%; the line of largest area was the one that is measured strongest in 8 of 10 crystals (whose spectra we took from memory), and no efficiency was set against a measured one."}, "notes": ["Strongest means of largest area. Widths aren't calculated, and a narrow line may stand taller.", "Only a few kinds of bond are examined in naming a mode's motion, so it may also stretch others.", "Polar modes are given at their transverse frequencies, with only the Raman area that is scattered within about 15 cm⁻¹ of those. Their longitudinal and oblique waves scatter at other frequencies, and are left out of the lines, the total and the shares.", "Stability away from Γ wasn't calculated.", "The values leave out spin–orbit coupling.", "The remaining notes are on the crystal's structure and ground state.", "In a wide-gap oxide of Ti, V, Nb, Ta, Mo or W, the gap in r²SCAN is typically 0 to 15% below the measured edge of absorption, by our tests.", "With spin–orbit coupling a gap in r²SCAN is usually too narrow, so it needn't be nearer the real one than the gap without."], "caution": "Some of these results are doubtful; see the notes after them.", "values": {"lines_allowed_by_symmetry": 32, "strongest_line_cm-1": 324, "strongest_line_percent_of_area": 22, "strongest_line_efficiency_1e-9_per_cm_per_sr": 230, "total_efficiency_1e-9_per_cm_per_sr": 1000, "lines": [{"frequency_cm-1": 77, "symmetry": "E", "area_percent_of_strongest": 4, "kinetic_energy_and_motion": "Ba 72%, O 18%"}, {"frequency_cm-1": 89, "symmetry": "E", "area_percent_of_strongest": 14, "kinetic_energy_and_motion": "Ba 58%, W 20%"}, {"frequency_cm-1": 92, "symmetry": "A1", "area_percent_of_strongest": 20, "kinetic_energy_and_motion": "Ba 93%"}, {"frequency_cm-1": 104, "symmetry": "A1", "area_percent_of_strongest": 3, "kinetic_energy_and_motion": "Ba 85%"}, {"frequency_cm-1": 112, "symmetry": "E", "area_percent_of_strongest": 15, "kinetic_energy_and_motion": "Ba 86%"}, {"frequency_cm-1": 116, "symmetry": "A1", "area_percent_of_strongest": 3, "kinetic_energy_and_motion": "Ba 74%"}, {"frequency_cm-1": 118, "symmetry": "A1", "area_percent_of_strongest": 17, "kinetic_energy_and_motion": "Ba 84%, Ta 15%"}, {"frequency_cm-1": 125, "symmetry": "E", "area_percent_of_strongest": 8, "kinetic_energy_and_motion": "O 63%, Ba 25%"}, {"frequency_cm-1": 135, "symmetry": "E", "area_percent_of_strongest": 2, "kinetic_energy_and_motion": "Ba 52%, W 30%, O 15%"}, {"frequency_cm-1": 142, "symmetry": "E", "area_percent_of_strongest": 1, "kinetic_energy_and_motion": "O 42%, Ba 37%, Ta 20%"}, {"frequency_cm-1": 149, "symmetry": "E", "area_percent_of_strongest": 3, "kinetic_energy_and_motion": "O 55%, Ba 23%, Ta 20%"}, {"frequency_cm-1": 157, "symmetry": "A1", "area_percent_of_strongest": 4, "kinetic_energy_and_motion": "Ta 43%, W 31%"}, {"frequency_cm-1": 171, "symmetry": "E", "area_percent_of_strongest": 2, "kinetic_energy_and_motion": "O 56%, Ta 41%"}, {"frequency_cm-1": 205, "symmetry": "A1", "area_percent_of_strongest": "<1", "kinetic_energy_and_motion": "Ta 74%, W 18%"}, {"frequency_cm-1": 237, "symmetry": "E", "area_percent_of_strongest": "<1", "kinetic_energy_and_motion": "O 78%, Ta 20%"}, {"frequency_cm-1": 270, "symmetry": "E", "area_percent_of_strongest": 5, "kinetic_energy_and_motion": "O 74%, Ta 17%"}, {"frequency_cm-1": 287, "symmetry": "E", "area_percent_of_strongest": "<1", "kinetic_energy_and_motion": "O 95%"}, {"frequency_cm-1": 315, "symmetry": "A1", "area_percent_of_strongest": "<1", "kinetic_energy_and_motion": "O 77%"}, {"frequency_cm-1": 324, "symmetry": "E", "area_percent_of_strongest": 100, "kinetic_energy_and_motion": "O 94%"}, {"frequency_cm-1": 390, "symmetry": "E", "area_percent_of_strongest": 6, "kinetic_energy_and_motion": "O 98%"}, {"frequency_cm-1": 421, "symmetry": "A1", "area_percent_of_strongest": "<1", "kinetic_energy_and_motion": "O 99%"}, {"frequency_cm-1": 425, "symmetry": "A1", "area_percent_of_strongest": "<1", "kinetic_energy_and_motion": "O 96%"}, {"frequency_cm-1": 426, "symmetry": "E", "area_percent_of_strongest": 3, "kinetic_energy_and_motion": "O 100%"}, {"frequency_cm-1": 437, "symmetry": "A1", "area_percent_of_strongest": 19, "kinetic_energy_and_motion": "O 92%"}, {"frequency_cm-1": 517, "symmetry": "E", "area_percent_of_strongest": 2, "kinetic_energy_and_motion": "O 99%; stretches Ta–O and W–O"}, {"frequency_cm-1": 545, "symmetry": "E", "area_percent_of_strongest": 12, "kinetic_energy_and_motion": "O 99%; stretches Ta–O"}, {"frequency_cm-1": 572, "symmetry": "A1", "area_percent_of_strongest": 3, "kinetic_energy_and_motion": "O 96%; stretches Ta–O"}, {"frequency_cm-1": 677, "symmetry": "E", "area_percent_of_strongest": 6, "kinetic_energy_and_motion": "O 92%; stretches Ta–O"}, {"frequency_cm-1": 730, "symmetry": "E", "area_percent_of_strongest": 11, "kinetic_energy_and_motion": "O 92%; stretches W–O"}, {"frequency_cm-1": 780, "symmetry": "A1", "area_percent_of_strongest": 93, "kinetic_energy_and_motion": "O 97%; stretches Ta–O"}, {"frequency_cm-1": 854, "symmetry": "A1", "area_percent_of_strongest": 8, "kinetic_energy_and_motion": "O 98%; stretches Ta–O"}, {"frequency_cm-1": 880, "symmetry": "A1", "area_percent_of_strongest": 81, "kinetic_energy_and_motion": "O 98%; stretches W–O"}], "optical_modes_by_where_symmetry_allows_them": {"Raman and infrared": "14A1 + 18E", "neither Raman nor infrared": "4A2"}, "mean_electronic_permittivity": 4.44}, "structure": {"cell": {"a": 5.779, "c": 28.181}, "sites": [["Ba", "3a", 0, 0, 0], ["Ba", "3a", 0, 0, 0.1505], ["Ba", "3a", 0, 0, 0.4218], ["Ba", "3a", 0, 0, 0.5782], ["Ta", "3a", 0, 0, 0.2883], ["Ta", "3a", 0, 0, 0.7105], ["W", "3a", 0, 0, 0.8671], ["O", "9b", 0.1634, 0.8366, 0.7418], ["O", "9b", 0.1639, 0.8361, 0.3269], ["O", "9b", 0.1654, 0.8346, 0.9137], ["O", "9b", 0.1754, 0.8246, 0.5026]], "relaxed_in": "r²SCAN", "starting_structure": "a guess, made by putting other elements into another crystal's structure, and relaxing or resizing it with learned potentials"}, "ground_state": {"method": "r²SCAN", "program": "dft", "energy_above_hull_meV_per_atom": 0, "magnetic_order": "none"}, "notes_on_the_results": {"notes": ["The line at 780 cm⁻¹ is 93% as strong as the strongest, so a small error could make them change places.", "For the three strongest lines, the sites with at least 15% of the kinetic energy are: O1 (56%) and O4 (25%) in the E line at 324 cm⁻¹; O2 (41%) and O3 (37%) in the A1 line at 780 cm⁻¹; O4 (83%) in the A1 line at 880 cm⁻¹. An element's sites are numbered in the structure's order."]}, "run_times": {"this_property": ["r²SCAN DFPT Γ-point phonons, permittivity and Born charges with their ground state (19 atoms, 32 k-points, further k-points of its own for the field's response): 31 s on 16 vCPUs (AMD EPYC).", "r²SCAN DFPT Raman tensors and χ⁽²⁾ with their ground state (19 atoms, 3×3×3 k-mesh, 4×4×4 k-mesh for the density and further k-points of its own for the field's response): 1.8 min on 16 vCPUs (AMD EPYC).", "Together these used 37 vCPU-minutes."]}}